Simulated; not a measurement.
{"material": "P6₃/mmc AuSn(10-11) on F-43m BN(110)", "family": "metals on semiconductors and insulators", "design": {"substrate": "BN F-43m", "film": "AuSn", "fit": 1}, "method": "One abrupt interface between two stoichiometric slabs in vacuum, at 0 K, with the film strained to the substrate. Indices are on the axes of each space group's standard setting. Each crystal was relaxed beforehand in r²SCAN+rVV10 in VASP. The learned potential PET-MAD ranked its faces and endings, and with D3 chose the arrangement, and but for magnetic metals and some other magnets set the film's thinning and inner displacements and each slab's far face, which DFT holds as they are. r²SCAN+rVV10 in our DFT code (PAW, 480 eV, dipole correction) relaxed up to 6 Å on each side of the interface, and the same atoms of each slab alone, for up to three pairs of endings. The values are those of the pair with the highest work of separation less the cost of its two cuts, which is the potential's less what the bare slabs gain in DFT. Band edges are those of the unstrained bulk crystals in HSE06, plus any spin–orbit shift from r²SCAN in VASP, lined up by the atoms' potentials in each slab's middle, and followed to the interface along any field there.", "check_against_measurements": {"summary": "The barriers were compared with published measurements on 249 pairs, whatever face was measured and with a pair's two barriers related by its measured gap, and were 0.45 eV off for electrons and 0.53 for holes (root mean square), with the largest misses on wide gaps. Their differences between two substrates under one metal beat predicting none, though for electrons only narrowly without the gaps of over 5 eV, but those between two metals on one substrate didn't: they were 0.44 eV off against 0.38, though 70% of those measured at 0.2 eV or more had the right sign. The works were compared with those of 62 pairs, mostly from liquid drops on ceramics or glass and then raised by 28% (the median by which the solid metals' calculated surface energies exceed their liquids' measured surface tensions), and were 0.76 J/m² too high on average, most of all on nitrides, SiC and diamond, and their differences were worse than predicting none (1.04 against 0.54 J/m²). The dipole is unchecked. Where two metals' barriers were calculated to differ by 0.65 eV or more, the measured difference was typically a third of that, so a ranking of metals is the calculation's, and may not hold in real contacts. The 25 electron barriers that were calculated at 0.6 eV or less, with 1.5 eV or more for holes, were 0.5 eV too low on average. About a fifth of the library was added after this comparison: most of its magnets, ordered alloys and semimetals, every crystal of over 24 atoms, and those with Pr, Nd or a noble gas. Eleven electron barriers with those metals, seven of them Cr's, were then 0.77 eV off, or 0.43 without Cr on BN, which was 2.2 eV too low. Three more were stopped unfinished.", "properties": {"electron barrier": {"bar": "missed, with an error in a change of substrate of 0.63 eV, against a bar of 0.40 and 1.31 for predicting no change", "least_change_taken_as_resolved": "0.65 eV"}, "hole barrier": {"bar": "missed, with an error in a change of substrate of 0.80 eV, against a bar of 0.40 and 1.71 for predicting no change", "least_change_taken_as_resolved": "0.8 eV"}}, "failed": {"a barrier's change between two metals on one substrate": "an error of 0.44 eV, against a bar of 0.40 and 0.38 for predicting no change", "work of separation": "an error in a change of 1.04 J/m², against a bar of 0.45 and 0.54 for predicting no change"}}, "known_limit": "Against measurements of liquid metals on crystals with a gap, this method's works of separation did worse than predicting no change. They are those of ideal, clean faces, and can be many times the measured ones, above all on diamond, SiC and nitrides. Our DFT code often warns that a k-mesh, which is shifted off Γ, lacks the crystal's symmetry. For 107 bulk crystals with that warning, the HSE06 gaps were within 0.1 eV of VASP's. Its effect on the slabs is untested.", "warnings": ["Nothing tests how far the two crystals would react in time, or whether this interface could be grown. Other faces, endings or oxygen contents can give very different values."], "substrate": {"formula": "BN", "space_group": "F-43m", "lattice_lengths_A": [3.611, 3.611, 3.611], "face": "(110)", "cells_in_the_ending": 1, "outer_planes_before_relaxing": "BN, BN at 1.3 Å, BN at 2.6 Å", "on_the_relaxed_bare_face": "each element's outermost atom lies at a depth of 0.0 Å for N and 0.2 Å for B", "hse06_gap_eV": 5.79, "r2scan_rvv10_gap_without_spin_orbit_coupling_eV": 4.96, "spin_orbit_coupling_included": false, "bare_ionisation_energy_eV": 7.97, "bare_electron_affinity_eV": 2.17}, "film": {"formula": "AuSn", "space_group": "P6_3/mmc", "lattice_lengths_A": [4.334, 4.334, 5.586], "face": "(10-11)", "cells_in_the_ending": 1, "outer_planes_before_relaxing": "Au, AuSn at 1.4 Å, Sn at 1.8 Å", "on_the_relaxed_bare_face": "each element's outermost atom lies at a depth of 0.0 Å for Au and 0.5 Å for Sn", "note": "The lattice lengths are the unstrained crystal's, and the bare levels the strained film's.", "bare_work_function_eV": 4.63}, "fit": "3 cells of AuSn(10-11) on 10 of BN(110), with [11-2-3] along [001], in 92.2 Å² and 268 atoms; the film is strained by +4.6% and +0.7% in the plane and −3.0% along its normal", "values": {"electron_barrier_eV": 2.45, "hole_barrier_eV": 3.34, "work_of_separation_J_per_m2": 0.51, "shortest_distance_across_A": 2.28, "interface_dipole_eV": 0.01}, "standard_errors": {}, "definitions": {"electron_barrier_eV": "The substrate's conduction edge less the Fermi level.", "hole_barrier_eV": "The Fermi level less the substrate's valence edge.", "work_of_separation_J_per_m2": "The energy to part the interface into two relaxed slabs, with the film still strained.", "shortest_distance_across_A": "The shortest distance between an atom of the substrate and one of the film.", "interface_dipole_eV": "How far joining raises the film's levels against the substrate's, from where a common vacuum level puts them."}, "search": ["the learned potential PET-MAD, with D3's dispersion, relaxed 32 placings of 2 pairs of endings, and has a work of separation of 0.61 J/m² for this one", "BN ends, before relaxing and in one cell of its face, in BN, BN at 1.3 Å, BN at 2.6 Å", "AuSn ends, before relaxing and in one cell of its face, in Au, AuSn at 1.4 Å, Sn at 1.8 Å"], "other_endings": ["in the same DFT with AuSn ending in AuSn, Sn at 0.5 Å, Au at 1.8 Å, which ranks 0.02 J/m² behind: electron barrier 2.56 eV, hole barrier 3.23 eV, dipole −0.31 eV and work of separation 0.48 J/m², with a bare work function of 4.42 eV for AuSn and Sn–B nearest across (its joined cell's furthest atom, of Au, moved 1.46 Å; less sure, for a rearranged joined cell)"], "bonding": "shortest distance across 2.28 Å (Au–B, the film's atom first); contacts within 1.17 times their covalent radii and 0.7 Å of both atoms' shortest: Au–B 1.1 per nm² at 2.28 Å, Au–N 1.1 per nm² at 2.40 Å", "structure": {"cell_A": [[0.0, 7.221, 0.0], [-12.765, -3.611, 0.0], [0.0, 0.0, 38.4]], "symbols": "B N B N B N B N B N B N B N B N B N B N B N B N B N B N B N B N B N B N B N B N B N B N B N B N B N B N B N B N B N B N B N B N B N B N B N B N B N B N B N B N B N B N B N B N B N B N B N B N B N B N B N B N B N B N B N B N B N B N B N B N B N B N B N B N B N B N B N B N B N B N B N B N B N B N B N B N B N B N B N B N B N B N B N B N B N B N B N B N B N B N B N B N B N B N B N B N B N B N B N B N B N B N B N B N B N B N B N B N B N B N Sn Au Sn Au Sn Au Sn Au Sn Au Sn Au Sn Au Sn Au Sn Au Sn Au Sn Au Sn Au Sn Au Sn Au Sn Au Sn Au Sn Au Sn Au Sn Au Sn Au Sn Au Sn Au Sn Au Sn Au", "substrate_atoms": 220, "positions_from_the_learned_potential_A": [[-10.21, 3.42, 6.82], [-8.94, 2.76, 6.6], [-8.94, 1.8, 7.82], [-10.21, 0.92, 7.84], [-10.21, -0.0, 9.17], [-8.94, 2.71, 9.15], [-8.94, 1.81, 10.42], [-10.21, 0.9, 10.42], [-10.21, 3.61, 11.69], [-8.94, 2.71, 11.69], [-8.94, 1.81, 12.97], [-10.21, 0.9, 12.97], [-10.21, -0.0, 14.25], [-8.94, 2.71, 14.25], [-8.94, 1.81, 15.52], [-10.21, 0.9, 15.52], [-10.21, -0.01, 16.77], [-8.94, 2.71, 16.8], [-8.94, 1.79, 18.08], [-10.22, 0.92, 18.11], [-10.2, -0.19, 19.12], [-8.93, 2.78, 19.33], [-10.21, -0.19, 6.82], [-8.94, -0.85, 6.6], [-8.94, -1.81, 7.82], [-10.21, -2.69, 7.84], [-10.21, 3.61, 9.17], [-8.94, -0.9, 9.15], [-8.94, -1.81, 10.42], [-10.21, -2.71, 10.42], [-10.21, -0.0, 11.69], [-8.94, -0.9, 11.69], [-8.94, -1.81, 12.97], [-10.21, -2.71, 12.97], [-10.21, 3.61, 14.25], [-8.94, -0.9, 14.25], [-8.94, -1.81, 15.52], [-10.21, -2.71, 15.52], [-10.21, 3.61, 16.77], [-8.93, -0.91, 16.81], [-8.94, -1.8, 18.11], [-10.21, -2.69, 18.1], [-10.22, 3.44, 19.12], [-8.93, -0.84, 19.36], [-7.66, 3.42, 6.82], [-6.38, 2.76, 6.6], [-6.38, 1.8, 7.82], [-7.66, 0.92, 7.84], [-7.66, -0.0, 9.17], [-6.38, 2.71, 9.15], [-6.38, 1.81, 10.42], [-7.66, 0.9, 10.42], [-7.66, 3.61, 11.69], [-6.38, 2.71, 11.69], [-6.38, 1.81, 12.97], [-7.66, 0.9, 12.97], [-7.66, -0.0, 14.25], [-6.38, 2.71, 14.25], [-6.38, 1.81, 15.52], [-7.66, 0.9, 15.52], [-7.66, -0.0, 16.77], [-6.38, 2.71, 16.8], [-6.39, 1.81, 18.1], [-7.67, 0.92, 18.1], [-7.66, -0.17, 19.13], [-6.39, 2.79, 19.33], [-7.66, -0.19, 6.82], [-6.38, -0.85, 6.6], [-6.38, 5.41, 7.82], [-7.66, 4.53, 7.84], [-7.66, 3.61, 9.17], [-6.38, -0.9, 9.15], [-6.38, 5.42, 10.42], [-7.66, 4.51, 10.42], [-7.66, -0.0, 11.69], [-6.38, -0.9, 11.69], [-6.38, 5.42, 12.97], [-7.66, 4.51, 12.97], [-7.66, 3.61, 14.25], [-6.38, -0.9, 14.25], [-6.38, 5.42, 15.52], [-7.66, 4.51, 15.52], [-7.66, 3.61, 16.77], [-6.39, -0.9, 16.79], [-6.38, -1.79, 18.1], [-7.66, 4.55, 18.1], [-7.65, 3.45, 19.09], [-6.37, -0.83, 19.35], [-5.11, 3.42, 6.82], [-3.83, 2.76, 6.6], [-3.83, 1.8, 7.82], [-5.11, 0.92, 7.84], [-5.11, -0.0, 9.17], [-3.83, 2.71, 9.15], [-3.83, 1.81, 10.42], [-5.11, 0.9, 10.42], [-5.11, 3.61, 11.69], [-3.83, 2.71, 11.69], [-3.83, 1.81, 12.97], [-5.11, 0.9, 12.97], [-5.11, -0.0, 14.25], [-3.83, 2.71, 14.25], [-3.83, 1.81, 15.52], [-5.11, 0.9, 15.52], [-5.11, -0.0, 16.77], [-3.84, 2.71, 16.81], [-3.83, 1.8, 18.1], [-5.11, 0.93, 18.1], [-5.1, -0.17, 19.11], [-3.84, 2.78, 19.33], [-5.11, -0.19, 6.82], [-3.83, -0.85, 6.6], [-3.83, 5.41, 7.82], [-5.11, 4.53, 7.84], [-5.11, 3.61, 9.17], [-3.83, -0.9, 9.15], [-3.83, 5.42, 10.42], [-5.11, 4.51, 10.42], [-5.11, -0.0, 11.69], [-3.83, -0.9, 11.69], [-3.83, 5.42, 12.97], [-5.11, 4.51, 12.97], [-5.11, 3.61, 14.25], [-3.83, -0.9, 14.25], [-3.83, 5.42, 15.52], [-5.11, 4.51, 15.52], [-5.11, 3.61, 16.77], [-3.83, -0.9, 16.79], [-3.83, 5.42, 18.1], [-5.11, 4.55, 18.1], [-5.12, 3.46, 19.11], [-3.83, -0.83, 19.36], [-2.55, 3.42, 6.82], [-1.28, 2.76, 6.6], [-1.28, 1.8, 7.82], [-2.55, 0.92, 7.84], [-2.55, -0.0, 9.17], [-1.28, 2.71, 9.15], [-1.28, 1.81, 10.42], [-2.55, 0.9, 10.42], [-2.55, 3.61, 11.69], [-1.28, 2.71, 11.69], [-1.28, 1.81, 12.97], [-2.55, 0.9, 12.97], [-2.55, -0.0, 14.25], [-1.28, 2.71, 14.25], [-1.28, 1.81, 15.52], [-2.55, 0.9, 15.52], [-2.55, -0.0, 16.77], [-1.28, 2.71, 16.8], [-1.28, 1.82, 18.11], [-2.56, 0.93, 18.11], [-2.56, -0.17, 19.12], [-1.28, 2.76, 19.33], [-2.55, -0.19, 6.82], [-1.28, 6.38, 6.6], [-1.28, 5.41, 7.82], [-2.55, 4.53, 7.84], [-2.55, 3.61, 9.17], [-1.28, 6.32, 9.15], [-1.28, 5.42, 10.42], [-2.55, 4.51, 10.42], [-2.55, -0.0, 11.69], [-1.28, 6.32, 11.69], [-1.28, 5.42, 12.97], [-2.55, 4.51, 12.97], [-2.55, 3.61, 14.25], [-1.28, 6.32, 14.25], [-1.28, 5.42, 15.52], [-2.55, 4.51, 15.52], [-2.55, 3.61, 16.77], [-1.27, 6.32, 16.79], [-1.27, 5.41, 18.09], [-2.55, 4.54, 18.1], [-2.54, 3.44, 19.12], [-1.27, 6.39, 19.34], [-0.0, 3.42, 6.82], [-11.49, -0.85, 6.6], [-11.49, -1.81, 7.82], [-0.0, 0.92, 7.84], [-12.76, 3.61, 9.17], [-11.49, -0.9, 9.15], [-11.49, -1.81, 10.42], [-12.77, -2.71, 10.42], [0.0, 3.61, 11.69], [-11.49, -0.9, 11.69], [-11.49, -1.81, 12.97], [-12.77, -2.71, 12.97], [-12.77, -3.61, 14.25], [-11.49, -0.9, 14.25], [-11.49, -1.81, 15.52], [0.0, 0.9, 15.52], [-0.0, 0.0, 16.77], [-11.49, -0.9, 16.8], [-11.49, -1.8, 18.1], [-0.0, 0.94, 18.1], [-0.01, 7.07, 19.1], [-11.48, -0.87, 19.34], [-0.0, 7.03, 6.82], [-11.49, 2.76, 6.6], [-11.49, 1.8, 7.82], [-0.0, 4.53, 7.84], [-12.76, -0.0, 9.17], [-11.49, 2.71, 9.15], [-11.49, 1.81, 10.42], [-12.77, 0.9, 10.42], [0.0, 7.22, 11.69], [-11.49, 2.71, 11.69], [-11.49, 1.81, 12.97], [-12.77, 0.9, 12.97], [-12.77, -0.0, 14.25], [-11.49, 2.71, 14.25], [-11.49, 1.81, 15.52], [0.0, 4.51, 15.52], [-0.0, 3.61, 16.79], [-11.49, 2.71, 16.8], [-11.49, 1.8, 18.08], [-12.76, 0.93, 18.1], [-12.76, -0.11, 19.27], [-11.5, 2.78, 19.35], [-10.75, 3.44, 31.8], [-9.11, -1.4, 31.57], [-11.69, -0.43, 31.5], [-8.4, 3.21, 30.21], [-9.26, -1.55, 28.82], [-11.93, -0.35, 28.66], [-10.35, 2.07, 28.5], [-11.22, -2.69, 27.13], [-12.03, -0.18, 25.84], [-10.45, 2.22, 25.66], [-8.94, 4.63, 25.39], [-9.82, -0.12, 24.07], [-10.66, 2.53, 22.91], [-9.03, -2.39, 22.51], [-11.74, -1.17, 22.24], [-8.31, 2.18, 21.56], [-2.24, 5.84, 31.8], [-0.6, 1.01, 31.57], [-3.18, 1.97, 31.5], [-12.65, 2.01, 30.21], [-0.75, 0.86, 28.82], [-3.42, 2.05, 28.66], [-1.84, 4.47, 28.5], [-2.71, -0.29, 27.13], [-3.55, 2.23, 25.86], [-1.95, 4.63, 25.65], [-0.39, 6.99, 25.45], [-1.22, 2.26, 24.22], [-2.0, 4.86, 22.88], [-0.46, 0.05, 22.63], [-3.12, 0.99, 22.53], [-12.58, 1.24, 21.18], [-6.5, 4.64, 31.8], [-4.85, -0.19, 31.57], [-7.44, 0.77, 31.5], [-4.14, 4.42, 30.21], [-5.01, -0.35, 28.82], [-7.67, 0.85, 28.66], [-6.1, 3.27, 28.5], [-6.97, -1.49, 27.13], [-7.83, 0.97, 25.81], [-6.3, 3.38, 25.65], [-4.63, 5.69, 25.46], [-5.44, 0.95, 24.27], [-6.45, 3.61, 22.93], [-4.75, -1.28, 22.59], [-7.38, -0.12, 22.49], [-3.99, 3.39, 21.77]], "relaxed_positions_A": [[-10.21, 3.42, 6.82], [-8.94, 2.76, 6.6], [-8.94, 1.8, 7.82], [-10.21, 0.92, 7.84], [-10.21, -0.0, 9.17], [-8.94, 2.71, 9.15], [-8.94, 1.81, 10.42], [-10.21, 0.9, 10.42], [-10.21, 3.61, 11.69], [-8.94, 2.71, 11.69], [-8.94, 1.81, 12.97], [-10.21, 0.9, 12.97], [-10.21, 0.0, 14.25], [-8.94, 2.71, 14.25], [-8.94, 1.81, 15.52], [-10.21, 0.9, 15.52], [-10.22, -0.01, 16.78], [-8.93, 2.7, 16.8], [-8.94, 1.78, 18.11], [-10.21, 0.91, 18.11], [-10.21, -0.21, 19.14], [-8.93, 2.77, 19.34], [-10.21, -0.19, 6.82], [-8.94, -0.85, 6.6], [-8.94, -1.81, 7.82], [-10.21, -2.69, 7.84], [-10.21, 3.61, 9.17], [-8.94, -0.9, 9.15], [-8.94, -1.81, 10.42], [-10.21, -2.71, 10.42], [-10.21, 0.0, 11.69], [-8.94, -0.9, 11.69], [-8.94, -1.81, 12.97], [-10.21, -2.71, 12.97], [-10.21, 3.61, 14.25], [-8.94, -0.9, 14.25], [-8.94, -1.81, 15.52], [-10.21, -2.71, 15.52], [-10.21, 3.6, 16.78], [-8.94, -0.91, 16.79], [-8.93, -1.82, 18.12], [-10.21, -2.7, 18.09], [-10.22, 3.45, 19.13], [-8.93, -0.87, 19.34], [-7.66, 3.42, 6.82], [-6.38, 2.76, 6.6], [-6.38, 1.8, 7.82], [-7.66, 0.92, 7.84], [-7.66, -0.0, 9.17], [-6.38, 2.71, 9.15], [-6.38, 1.81, 10.42], [-7.66, 0.9, 10.42], [-7.66, 3.61, 11.69], [-6.38, 2.71, 11.69], [-6.38, 1.81, 12.97], [-7.66, 0.9, 12.97], [-7.66, 0.0, 14.25], [-6.38, 2.71, 14.25], [-6.38, 1.81, 15.52], [-7.66, 0.9, 15.52], [-7.66, -0.01, 16.78], [-6.38, 2.7, 16.79], [-6.38, 1.79, 18.12], [-7.66, 0.92, 18.11], [-7.66, -0.18, 19.16], [-6.38, 2.77, 19.33], [-7.66, -0.19, 6.82], [-6.38, -0.85, 6.6], [-6.38, 5.41, 7.82], [-7.66, 4.53, 7.84], [-7.66, 3.61, 9.17], [-6.38, -0.9, 9.15], [-6.38, 5.42, 10.42], [-7.66, 4.51, 10.42], [-7.66, 0.0, 11.69], [-6.38, -0.9, 11.69], [-6.38, 5.42, 12.97], [-7.66, 4.51, 12.97], [-7.66, 3.61, 14.25], [-6.38, -0.9, 14.25], [-6.38, 5.42, 15.52], [-7.66, 4.51, 15.52], [-7.66, 3.6, 16.78], [-6.38, -0.91, 16.79], [-6.38, -1.81, 18.12], [-7.66, 4.53, 18.09], [-7.64, 3.44, 19.12], [-6.38, -0.85, 19.35], [-5.11, 3.42, 6.82], [-3.83, 2.76, 6.6], [-3.83, 1.8, 7.82], [-5.11, 0.92, 7.84], [-5.11, -0.0, 9.17], [-3.83, 2.71, 9.15], [-3.83, 1.81, 10.42], [-5.11, 0.9, 10.42], [-5.11, 3.61, 11.69], [-3.83, 2.71, 11.69], [-3.83, 1.81, 12.97], [-5.11, 0.9, 12.97], [-5.11, 0.0, 14.25], [-3.83, 2.71, 14.25], [-3.83, 1.81, 15.52], [-5.11, 0.9, 15.52], [-5.1, -0.01, 16.78], [-3.83, 2.7, 16.79], [-3.83, 1.79, 18.11], [-5.11, 0.91, 18.1], [-5.1, -0.19, 19.14], [-3.84, 2.75, 19.32], [-5.11, -0.19, 6.82], [-3.83, -0.85, 6.6], [-3.83, 5.41, 7.82], [-5.11, 4.53, 7.84], [-5.11, 3.61, 9.17], [-3.83, -0.9, 9.15], [-3.83, 5.42, 10.42], [-5.11, 4.51, 10.42], [-5.11, 0.0, 11.69], [-3.83, -0.9, 11.69], [-3.83, 5.42, 12.97], [-5.11, 4.51, 12.97], [-5.11, 3.61, 14.25], [-3.83, -0.9, 14.25], [-3.83, 5.42, 15.52], [-5.11, 4.51, 15.52], [-5.1, 3.6, 16.78], [-3.83, -0.91, 16.79], [-3.82, 5.4, 18.13], [-5.1, 4.53, 18.1], [-5.1, 3.43, 19.14], [-3.83, -0.85, 19.34], [-2.55, 3.42, 6.82], [-1.28, 2.76, 6.6], [-1.28, 1.8, 7.82], [-2.55, 0.92, 7.84], [-2.55, -0.0, 9.17], [-1.28, 2.71, 9.15], [-1.28, 1.81, 10.42], [-2.55, 0.9, 10.42], [-2.55, 3.61, 11.69], [-1.28, 2.71, 11.69], [-1.28, 1.81, 12.97], [-2.55, 0.9, 12.97], [-2.55, 0.0, 14.25], [-1.28, 2.71, 14.25], [-1.28, 1.81, 15.52], [-2.55, 0.9, 15.52], [-2.55, -0.01, 16.78], [-1.28, 2.7, 16.8], [-1.28, 1.81, 18.13], [-2.55, 0.91, 18.1], [-2.55, -0.18, 19.14], [-1.29, 2.73, 19.35], [-2.55, -0.19, 6.82], [-1.28, 6.38, 6.6], [-1.28, 5.41, 7.82], [-2.55, 4.53, 7.84], [-2.55, 3.61, 9.17], [-1.28, 6.32, 9.15], [-1.28, 5.42, 10.42], [-2.55, 4.51, 10.42], [-2.55, 0.0, 11.69], [-1.28, 6.32, 11.69], [-1.28, 5.42, 12.97], [-2.55, 4.51, 12.97], [-2.55, 3.61, 14.25], [-1.28, 6.32, 14.25], [-1.28, 5.42, 15.52], [-2.55, 4.51, 15.52], [-2.55, 3.6, 16.79], [-1.28, 6.32, 16.79], [-1.26, 5.4, 18.12], [-2.55, 4.52, 18.11], [-2.55, 3.41, 19.14], [-1.27, 6.38, 19.34], [-0.0, 3.42, 6.82], [-11.49, -0.85, 6.6], [-11.49, -1.81, 7.82], [-0.0, 0.92, 7.84], [-12.76, 3.61, 9.17], [-11.49, -0.9, 9.15], [-11.49, -1.81, 10.42], [-12.77, -2.71, 10.42], [0.0, 3.61, 11.69], [-11.49, -0.9, 11.69], [-11.49, -1.81, 12.97], [-12.77, -2.71, 12.97], [-12.77, -3.61, 14.25], [-11.49, -0.9, 14.25], [-11.49, -1.81, 15.52], [0.0, 0.9, 15.52], [-0.0, -0.01, 16.78], [-11.49, -0.9, 16.79], [-11.49, -1.8, 18.12], [0.0, 0.92, 18.1], [-0.0, 7.06, 19.13], [-11.47, -0.89, 19.34], [-0.0, 7.03, 6.82], [-11.49, 2.76, 6.6], [-11.49, 1.8, 7.82], [-0.0, 4.53, 7.84], [-12.76, -0.0, 9.17], [-11.49, 2.71, 9.15], [-11.49, 1.81, 10.42], [-12.77, 0.9, 10.42], [0.0, 7.22, 11.69], [-11.49, 2.71, 11.69], [-11.49, 1.81, 12.97], [-12.77, 0.9, 12.97], [-12.77, 0.0, 14.25], [-11.49, 2.71, 14.25], [-11.49, 1.81, 15.52], [0.0, 4.51, 15.52], [-0.0, 3.61, 16.81], [-11.49, 2.7, 16.8], [-11.5, 1.79, 18.12], [-12.76, 0.91, 18.11], [-12.77, -0.1, 19.36], [-11.49, 2.78, 19.34], [-10.99, 3.46, 31.92], [-9.35, -1.38, 31.69], [-11.93, -0.41, 31.62], [-8.64, 3.23, 30.33], [-9.5, -1.53, 28.94], [-12.16, -0.34, 28.78], [-10.59, 2.08, 28.61], [-11.46, -2.67, 27.25], [-12.32, -0.14, 25.96], [-10.63, 2.23, 25.79], [-9.15, 4.65, 25.48], [-10.13, -0.16, 24.19], [-10.92, 2.45, 23.02], [-9.34, -2.43, 22.55], [-11.95, -1.2, 22.3], [-8.62, 2.09, 21.62], [-2.48, 5.86, 31.92], [-0.84, 1.03, 31.69], [-3.42, 1.99, 31.62], [-12.89, 2.03, 30.33], [-0.99, 0.88, 28.94], [-3.65, 2.07, 28.78], [-2.08, 4.49, 28.61], [-2.95, -0.27, 27.25], [-3.78, 2.26, 25.95], [-2.17, 4.66, 25.71], [-0.6, 7.02, 25.53], [-1.45, 2.25, 24.3], [-2.26, 4.92, 22.91], [-0.64, 0.03, 22.68], [-3.28, 0.97, 22.51], [-12.78, 1.17, 21.25], [-6.74, 4.66, 31.92], [-5.09, -0.17, 31.69], [-7.68, 0.79, 31.62], [-4.38, 4.44, 30.33], [-5.25, -0.33, 28.94], [-7.91, 0.87, 28.78], [-6.34, 3.29, 28.61], [-7.21, -1.47, 27.25], [-8.06, 0.94, 25.89], [-6.55, 3.41, 25.7], [-4.85, 5.73, 25.56], [-5.66, 1.01, 24.34], [-6.81, 3.65, 22.95], [-4.99, -1.25, 22.73], [-7.65, -0.14, 22.63], [-4.29, 3.38, 22.1]], "largest_force_eV_per_A": 0.056}, "run_times": ["structure search with the learned potential PET-MAD and D3 (268 atoms): 1,073 s on 16 vCPUs (AMD EPYC).", "r²SCAN+rVV10 potentials and edges of a bulk crystal in our DFT code (2 atoms): 5 s on 16 vCPUs (AMD EPYC).", "HSE06 band edges of a bulk crystal in our DFT code (2 atoms): 6 s on 16 vCPUs (AMD EPYC).", "r²SCAN+rVV10 relaxation of a slab in our DFT code, 5 runs (48 to 268 atoms): 51 to 1,286 s each on 16 vCPUs (AMD EPYC, Intel Xeon).", "r²SCAN+rVV10 single point of a slab in our DFT code, 2 runs (268 atoms): 454 to 629 s each on 60 vCPUs (Intel Xeon).", "r²SCAN+rVV10 single point of a slab in our DFT code, 3 runs (48 to 220 atoms): 84 to 202 s each on 16 vCPUs (AMD EPYC, Intel Xeon)."]}